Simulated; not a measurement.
{"property": "ideal tensile strength", "host": "Mo", "host_structure": "bcc", "load": "tension along [1 0 0]", "guest": "Sb on 1 of 16 Mo sites", "cell": "Mo15Sb", "series": ["The ideal strength of bcc Mo in tension along [1 0 0], with a guest on 1 of 16 Mo sites", "The ideal strength of bcc Mo in tension along [1 0 0], by its share of Sb on Mo sites"], "definition": "The crystal is stretched along [1 0 0], which is z, with its atoms and the other five stresses relaxed. The x axis is along [0 1 0]. The guests form an ordered, neutral superlattice, whether or not so much would dissolve. Its planes of guests can set the peak, so a random solution's strength may be quite different. The ideal strength is the first peak of the true stress against the engineering strain, along a path that keeps the cell's periodicity and the symmetry that the load leaves. It is an upper bound for a crystal with no defects, and real ones usually fail far below it.", "method": "r²SCAN, PBEsol and RPBE each relaxed the crystal and followed its own path, in VASP 6.6.1 (a patched build), in a cell of 16 atoms with 432 k-points and Methfessel–Paxton smearing of 0.2 eV. All values are from plane waves to 600 eV and the PAW datasets Mo_sv_GW and Sb_d_GW. Stresses were corrected for the basis's Pulay stress. An optimiser of ours relaxed whatever the load's symmetry leaves free, until what was left should change the stress by about 1% or 0.02 GPa, though a point, even the peak, can be some 6% high where the crystal is about to give way. The highest point was then nudged, within that symmetry, and relaxed again more tightly. A fall of under 2% or 0.12 GPa isn't counted as a peak. The peak is the highest calculated point, so its strain can be off by half a step, and its stress can be about 2% low. The runs had no spin, and at the highest stress a start from parallel moments found no lower state. With no load, the cell was also relaxed from a shake, which found nothing over 0.015 eV lower. The pure host's path, on its own usual k-mesh, was tested near its highest stress, and further back if it was unstable there. The test took the phonons by finite displacements (Phonopy), at the 32 wavevectors of a supercell of 32 atoms with 216 k-points, and long waves in every direction from the elastic constants under that stress. It misses instabilities at other wavevectors, and any that has healed by that strain. Wavevectors are in the conventional cell's reciprocal vectors. There is no spin–orbit coupling, zero-point motion or temperature.", "known_errors": "Values of this sort haven't been checked against measurements. In a sample of cases, a finer k-mesh with less smearing moved most peaks by under 1%, but several metals' by up to 7%. Where a curve pauses, the mesh can also decide whether that pause counts as the first peak, and so change the value severalfold. Single points in a second code, our DFT code, on the same structures gave most peak stresses within 2%, and all over 1 GPa within 6%. A metal's first slope is less certain than its peak. In tests of a metal with a guest, the finer mesh moved changes from the pure host of under 20% by up to 2 percentage points, so a smaller change means little.", "peak_stress_GPa": {"r2SCAN": 24.1, "PBEsol": 22.6, "RPBE": 20.4}, "agreement": "The methods span 3.7 GPa, or 17% of their mean size.", "strain_at_the_peak_percent": {"r2SCAN": 13.7, "PBEsol": 12.5, "RPBE": 12.5}, "how_the_path_ends": {"r2SCAN, PBEsol and RPBE": "The stress passes through a smooth peak."}, "earlier_instability": "Whether a distortion that the path forbids sets in earlier wasn't tested. In r²SCAN, in the pure host, no tested phonon or long wave is clearly unstable at a strain of 12.5%, where the stress is 100% of its highest.", "pure_host_peak_stress_on_the_same_k_points_GPa": {"r2SCAN": 31.6, "PBEsol": 30.1, "RPBE": 27.4}, "change_from_the_pure_host_percent": {"r2SCAN": -23.7, "PBEsol": -24.9, "RPBE": -25.4}, "agreement_on_the_change": "The methods agree on the sign. They span 1.7 percentage points, or 7% of their mean size.", "unstrained_crystal": {"space_group": "Pm-3m (221)", "conventional_cell_to_which_the_indices_refer_as_a_mean_over_the_supercell": {"r2SCAN": {"a_ang": 3.167}, "PBEsol": {"a_ang": 3.147}, "RPBE": {"a_ang": 3.193}}, "volume_that_the_guest_adds_good_to_about_1_r2SCAN_ang3": 3.8, "structure_r2SCAN": {"cell_ang": [[0.0, 6.335, 0.0], [6.335, 0.0, 0.0], [0.0, 0.0, -6.335]], "atoms_ang": ["Mo 1.614 4.720 -4.720", "Mo 4.720 1.614 -4.720", "Mo 0.000 0.000 -3.167", "Mo 1.614 1.614 -1.614", "Mo 3.167 0.000 0.000", "Mo 0.000 3.167 0.000", "Mo 1.614 1.614 -4.720", "Mo 3.167 3.167 -3.167", "Mo 4.720 1.614 -1.614", "Mo 1.614 4.720 -1.614", "Mo 3.167 3.167 0.000", "Mo 4.720 4.720 -4.720", "Mo 0.000 3.167 -3.167", "Mo 3.167 0.000 -3.167", "Mo 4.720 4.720 -1.614", "Sb 0.000 0.000 0.000"]}}, "path_r2SCAN": {"columns": ["strain_percent", "stress_GPa", "energy_meV_per_atom", "volume_change_percent", "strain_along_x_percent", "strain_along_y_percent", "the_Mo–Mo_bond_that_stretches_most_ang"], "rows": ["0.0 | 0.0 | 0.0 | 0.0 | 0.0 | 0.0 | 3.228", "1.0 | 3.16 | 1.5 | 0.4 | -0.3 | -0.3 | 3.264", "2.5 | 7.55 | 9.5 | 1.0 | -0.7 | -0.7 | 3.318", "5.0 | 13.9 | 35.8 | 2.1 | -1.4 | -1.4 | 3.412", "7.5 | 18.9 | 75.2 | 3.0 | -2.1 | -2.1 | 3.507", "10.0 | 22.3 | 124.0 | 3.8 | -2.9 | -2.9 | 3.604", "12.5 | 23.9 | 177.9 | 4.4 | -3.7 | -3.7 | 3.706", "13.7 | 24.1 | 204.3 | 4.6 | -4.1 | -4.1 | 3.759", "15.0 | 23.9 | 232.8 | 4.7 | -4.6 | -4.6 | 3.817", "17.5 | 21.8 | 284.4 | 4.6 | -5.6 | -5.6 | 3.898"]}, "path_PBEsol_strain_percent_and_stress_GPa": "0.0 -0.03; 1.0 3.12; 2.5 7.4; 5.0 13.4; 7.5 18.2; 10.0 21.3; 12.5 22.6; 15.0 22.1", "path_RPBE_strain_percent_and_stress_GPa": "0.0 -0.01; 1.0 2.82; 2.5 6.67; 5.0 12.1; 7.5 16.4; 10.0 19.2; 12.5 20.4; 15.0 20.2; 17.5 17.6", "at_the_highest_stress_r2SCAN": {"space_group": "P4/mmm (123)", "stresses_xx_yy_zz_yz_xz_xy_GPa_tension_positive": [0.01, 0.01, 24.1, 0.0, 0.0, 0.0], "bonds_in_the_cell_with_their_lengths_unstrained_and_here_ang": ["4 Mo–Mo: 3.23 to 3.76", "2 Mo–Sb: 3.17 to 3.60", "6 Mo–Mo: 3.17 to 3.60", "4 Mo–Mo: 3.11 to 3.44", "8 Mo–Mo: 2.73 to 2.84", "16 Mo–Mo: 2.76 to 2.85", "8 Mo–Sb: 2.80 to 2.87", "4 more sets", "12 Mo–Mo: 3.17 to 3.04", "4 Mo–Sb: 3.17 to 3.04", "8 Mo–Mo: 3.23 to 3.07"], "structure": {"cell_ang": [[0.0, 6.075, 0.0], [6.075, 0.0, 0.0], [0.0, 0.0, -7.202]], "atoms_ang": ["Mo 1.533 4.541 -5.323", "Mo 4.541 1.533 -5.323", "Mo 0.000 0.000 -3.601", "Mo 1.533 1.533 -1.880", "Mo 3.037 0.000 0.000", "Mo 0.000 3.037 0.000", "Mo 1.533 1.533 -5.323", "Mo 3.037 3.037 -3.601", "Mo 4.541 1.533 -1.880", "Mo 1.533 4.541 -1.880", "Mo 3.037 3.037 0.000", "Mo 4.541 4.541 -5.323", "Mo 0.000 3.037 -3.601", "Mo 3.037 0.000 -3.601", "Mo 4.541 4.541 -1.880", "Sb 0.000 0.000 0.000"]}}, "run_times": ["r²SCAN relaxation of the crystal, in VASP, 2 runs (1 atoms): 29 to 178 s each on 16 vCPUs (AMD EPYC).", "r²SCAN relaxations of the crystal with its guest, in VASP (16 atoms): 3,215 s on 32 vCPUs (AMD EPYC).", "r²SCAN relaxations along the path, in VASP, 4 runs (16 atoms): 1,217 to 1,646 s each on 32 vCPUs (AMD EPYC).", "r²SCAN relaxations along the path, in VASP, 2 runs (1 atoms): 404 to 839 s each on 16 vCPUs (AMD EPYC).", "r²SCAN phonons and stiffness of the unstrained crystal, in VASP (32 atoms): 2,504 s on 32 vCPUs (Intel Xeon).", "r²SCAN phonons and stiffness of the strained crystal, in VASP (32 atoms): 2,670 s on 32 vCPUs (Intel Xeon).", "r²SCAN single point at the peak, and a trial of moments, in VASP (16 atoms): 1,812 s on 32 vCPUs (AMD EPYC).", "PBEsol relaxation of the crystal, in VASP (16 atoms): 647 s on 32 vCPUs (Intel Xeon).", "PBEsol relaxations along the path, in VASP, 3 runs (16 atoms): 1,337 to 1,831 s each on 32 vCPUs (AMD EPYC).", "PBEsol relaxation of the crystal, in VASP (1 atoms): 20 s on 16 vCPUs (AMD EPYC).", "PBEsol relaxations along the path, in VASP (1 atoms): 135 s on 16 vCPUs (AMD EPYC).", "RPBE relaxation of the crystal, in VASP (16 atoms): 896 s on 32 vCPUs (AMD EPYC).", "RPBE relaxations along the path, in VASP, 3 runs (16 atoms): 1,143 to 1,318 s each on 32 vCPUs (AMD EPYC, Intel Xeon).", "RPBE relaxation of the crystal, in VASP (1 atoms): 20 s on 16 vCPUs (AMD EPYC).", "RPBE relaxations along the path, in VASP (1 atoms): 184 s on 16 vCPUs (AMD EPYC)."]}